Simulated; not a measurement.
{"series": "added HBr (12 for each (1×1) cell), on bare (111) faces of the class: oxide", "what_changes": "the material, and with it the slab's cell and thickness", "about": "These values are gathered from the members' own records, and the series may have further members that aren't given here. A pair of members is compared in the methods that have both. The methods disagree on it if two put it in opposite orders, each by more than any stated margin, and it's otherwise too close to tell if one is within that margin. Signs are counted likewise. A percentage is null where the mean size is within the margin. Agreement between methods doesn't show that they're right.", "quantities": [{"quantity": "the mean energy of HBr(g) → HBr(surface, split or whole), in eV", "methods_and_checks": ["r²SCAN+rVV10, on the lowest structures that a search on learned potentials and DFT's relaxations found. A mean or a change counts from the starting surface. RPBE, rev-vdW-DF2 and HSE06 are single points on the r²SCAN+rVV10 structures and lattice, and of those only rev-vdW-DF2 has dispersion. The cell keeps the untreated lattice, so a modified layer can be strained. Energies have no zero-point, thermal or spin–orbit terms, and none is a barrier. These values haven't been checked against measurements."], "members": [{"member": "bare bixbyite In₂O₃(111), at 6.8 per nm²", "note": "Back bonds broken in the cell: 10. Added atoms that lie beneath a neighbour, other than H on N, O or a halogen: 0. Atoms other than H, N, O, S and halogens that lie over 1.2 Å from the starting places that they best match: 2 In (up to 5.8 Å; 2 lifted by over 1.5 Å, and at most 3.8). Still whole: 0 of the 12 HBr. New bonds among the surface's own atoms: 2 In–O.", "r²SCAN+rVV10": -1.85, "RPBE": -1.17, "rev-vdW-DF2": -1.63, "HSE06": -1.61}, {"member": "bare bixbyite Y₂O₃(111), at 6.2 per nm²", "note": "Back bonds broken in the cell: 12. Added atoms that lie beneath a neighbour, other than H on N, O or a halogen: 3. Atoms other than H, N, O, S and halogens that lie over 1.2 Å from the starting places that they best match: 1 Y (up to 3.2 Å; 1 lifted by over 1.5 Å, and at most 2.8). Still whole: 0 of the 12 HBr. New bonds among the surface's own atoms: 9 Y–O. Formed, and still on the surface: 2 H₂O (2 bonded to an atom of the surface).", "r²SCAN+rVV10": -2.26, "RPBE": -1.4, "rev-vdW-DF2": -1.97, "HSE06": -1.94}], "agreement": {"margin": 0.03, "all methods": {"on_each_member's_sign": {"agree": 2, "disagree": 0}, "on_each_pair's_order": {"agree": 1, "disagree": 0}}, "RPBE against r²SCAN+rVV10": {"on_each_member's_sign": {"agree": 2, "disagree": 0}, "on_each_pair's_order": {"agree": 1, "disagree": 0}, "mean_difference": 0.77, "mean_absolute_difference_as_percent_of_the_mean_size": 37.5, "mean_absolute_difference_in_changes_between_members_as_percent_of_their_mean_size": 43.9}, "rev-vdW-DF2 against r²SCAN+rVV10": {"on_each_member's_sign": {"agree": 2, "disagree": 0}, "on_each_pair's_order": {"agree": 1, "disagree": 0}, "mean_difference": 0.255, "mean_absolute_difference_as_percent_of_the_mean_size": 12.4, "mean_absolute_difference_in_changes_between_members_as_percent_of_their_mean_size": 17.1}, "HSE06 against r²SCAN+rVV10": {"on_each_member's_sign": {"agree": 2, "disagree": 0}, "on_each_pair's_order": {"agree": 1, "disagree": 0}, "mean_difference": 0.28, "mean_absolute_difference_as_percent_of_the_mean_size": 13.6, "mean_absolute_difference_in_changes_between_members_as_percent_of_their_mean_size": 19.5}}}, {"quantity": "the rise of the vacuum level over the slab's inside, in eV", "methods_and_checks": ["r²SCAN+rVV10, on the lowest structures that a search on learned potentials and DFT's relaxations found. A mean or a change counts from the starting surface. RPBE, rev-vdW-DF2 and HSE06 are single points on the r²SCAN+rVV10 structures and lattice, and of those only rev-vdW-DF2 has dispersion. The cell keeps the untreated lattice, so a modified layer can be strained. Energies have no zero-point, thermal or spin–orbit terms, and none is a barrier. These values haven't been checked against measurements. A rebuilt layer's shift of levels depends on the structure that its search ended in, which all the methods share. In 76 such layers a second search moved it by a mean 22% (0.24 eV) in r²SCAN+rVV10, and by up to 2 eV, with a change of sign. It moved 78 plain overlayers' shifts by a mean 4%, and seven of those by 0.05 to 0.5 eV."], "members": [{"member": "bare bixbyite In₂O₃(111), at 6.8 per nm²", "r²SCAN+rVV10": 1.53, "RPBE": 1.54, "rev-vdW-DF2": 1.34, "HSE06": 1.66}, {"member": "bare bixbyite Y₂O₃(111), at 6.2 per nm²", "r²SCAN+rVV10": 1.07, "RPBE": 1.09, "rev-vdW-DF2": 0.94, "HSE06": 1.08}], "agreement": {"margin": 0.03, "all methods": {"on_each_member's_sign": {"agree": 2, "disagree": 0}, "on_each_pair's_order": {"agree": 1, "disagree": 0}}, "RPBE against r²SCAN+rVV10": {"on_each_member's_sign": {"agree": 2, "disagree": 0}, "on_each_pair's_order": {"agree": 1, "disagree": 0}, "mean_difference": 0.015, "mean_absolute_difference_as_percent_of_the_mean_size": 1.2, "mean_absolute_difference_in_changes_between_members_as_percent_of_their_mean_size": 2.2}, "rev-vdW-DF2 against r²SCAN+rVV10": {"on_each_member's_sign": {"agree": 2, "disagree": 0}, "on_each_pair's_order": {"agree": 1, "disagree": 0}, "mean_difference": -0.16, "mean_absolute_difference_as_percent_of_the_mean_size": 12.3, "mean_absolute_difference_in_changes_between_members_as_percent_of_their_mean_size": 13.0}, "HSE06 against r²SCAN+rVV10": {"on_each_member's_sign": {"agree": 2, "disagree": 0}, "on_each_pair's_order": {"agree": 1, "disagree": 0}, "mean_difference": 0.07, "mean_absolute_difference_as_percent_of_the_mean_size": 5.4, "mean_absolute_difference_in_changes_between_members_as_percent_of_their_mean_size": 26.1}}}]}